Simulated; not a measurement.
{"series": "Competing phases: a (110) superlattice of perovskite SrTiO₃ and LaAlO₃, stress-free", "what_changes": "the number of planes of each", "about": "These values are gathered from the members' own records, and the series may have further members that aren't given here. A pair of members is compared in the methods that have both. The methods disagree on it if two put it in opposite orders, each by more than any stated margin, and it's otherwise too close to tell if one is within that margin. Signs are counted likewise. A percentage is null where the mean size is within the margin. Agreement between methods doesn't show that they're right.", "quantities": [{"quantity": "its energy over the compounds into which it could split, in meV per formula unit", "methods_and_checks": ["DFT in VASP at 0 K, in small ordered cells, from structures that the learned potential PET-MAD proposed. Each functional has its own relaxations, but for HSE06, which is on the r²SCAN+rVV10 structures. For such cells it has no check against measurements."], "members": [{"member": "3 and 1", "r²SCAN+rVV10": 38.3, "PBEsol": 30.6, "LDA": 28.5, "HSE06": 41.7}, {"member": "1 and 1", "r²SCAN+rVV10": 76.3, "PBEsol": 62.8, "LDA": 59.7, "HSE06": 80.0}, {"member": "2 and 2", "r²SCAN+rVV10": 36.4, "PBEsol": 28.6, "LDA": 26.8, "HSE06": 37.6}], "agreement": {"margin": 1.5, "all methods": {"on_each_member's_sign": {"agree": 3, "disagree": 0}, "on_each_pair's_order": {"agree": 3, "disagree": 0}}, "PBEsol against r²SCAN+rVV10": {"on_each_member's_sign": {"agree": 3, "disagree": 0}, "on_each_pair's_order": {"agree": 3, "disagree": 0}, "mean_difference": -9.67, "mean_absolute_difference_as_percent_of_the_mean_size": 19.2, "mean_absolute_difference_in_changes_between_members_as_percent_of_their_mean_size": 14.5}, "LDA against r²SCAN+rVV10": {"on_each_member's_sign": {"agree": 3, "disagree": 0}, "on_each_pair's_order": {"agree": 3, "disagree": 0}, "mean_difference": -12.0, "mean_absolute_difference_as_percent_of_the_mean_size": 23.8, "mean_absolute_difference_in_changes_between_members_as_percent_of_their_mean_size": 17.5}, "HSE06 against r²SCAN+rVV10": {"on_each_member's_sign": {"agree": 3, "disagree": 0}, "on_each_pair's_order": {"agree": 3, "disagree": 0}, "mean_difference": 2.77, "mean_absolute_difference_as_percent_of_the_mean_size": 5.5, "mean_absolute_difference_in_changes_between_members_as_percent_of_their_mean_size": 6.3}}}]}